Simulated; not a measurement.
{"property": "segregation of a dopant, solute or vacancy to a planar fault", "host": "W", "host_structure": "bcc", "fault": "top of the slip by 1/2[1 1 -1] on (1 1 2)", "guest": "V on a site of W", "series": ["Guests on sites of W at the top of the slip by 1/2[1 1 -1] on (1 1 2) in bcc W"], "definition": "A segregation energy is that of the cell with the guest at a site, less that with it at the reference, 11.1 Å from the fault's middle. A negative one means that the fault binds the guest. The crystal has slipped by 0.43 of the vector, where its energy is highest, so a negative one lowers the barrier to slip.", "method": "r²SCAN in our DFT code, with plane waves and PAW, in a fixed periodic cell of 102 sites, in which the faults lie 22 Å apart and the guest 9.0 Å from its images. The learned potential PET-MAD, which knows no charge, relaxed 15 starts, with the guest or its neighbours pushed off each site. r²SCAN relaxed every atom, from each ideal site, keeping each start's symmetry, with each atomic plane's centre held sideways. The plane waves faded out smoothly about a cutoff of 390 eV, with Gaussian smearing of 0.2 eV, and energies are taken to zero width. It was relaxed on 4×4×1 k-points, and its energy is on 7×7×2. Our DFT code's search for lower electronic states ran on each final structure, on the coarser mesh, and included magnetic ones. PBEsol and RPBE repeated the main sites as single points on r²SCAN's structures, at 360 and 360 eV. The structures were scaled by 0.995 for PBEsol and 1.009 for RPBE, which brings the pure host to that functional's own volume. As one of a random few per cent, r²SCAN's single points were repeated in VASP 6.6.1, at 520 eV and from our DFT code's moments, on the coarser mesh and with our DFT code's change to the finer one added. There is no spin–orbit coupling, and no vibration or temperature. Neighbours are listed out to 3.35 Å, or to 1.22 times the nearest one's distance if that is more.", "known_errors": "These segregation energies haven't been checked against measurements. Wider or longer cells, or denser k-meshes, moved the energies of ten substitutional solutes in nonmagnetic elemental metals by 0.005 eV (5%) on average, and at most by 0.02. Larger cells weren't tried in compounds. A search with three times the starts and no symmetry changed one of 13 cases drawn at random, none of them an interstitial, by over 0.01 eV. That was Ni in TiN, by 0.06, which can leave its site in several directions. A metal's expansion is an estimate, corrected by the finer mesh's stress and a guessed stiffness, and can differ by 0.05 Å from its relaxed structure's.", "segregation_energy_on_the_site_nearest_the_fault's_middle_eV": {"r2SCAN": 0.055, "PBEsol": 0.08, "RPBE": 0.069, "r2SCAN in VASP": 0.052}, "agreement": "The methods agree on the sign. They span 0.028, or 44% of their mean size.", "sites": [{"height_ang": -0.75, "segregation_energy_eV": {"r2SCAN": 0.055, "PBEsol": 0.08, "RPBE": 0.069, "r2SCAN in VASP": 0.052}, "r2SCAN": {"without_the_guest": {"neighbours_ang": "2 W at 2.713, 5 W at 2.743, 1 W at 2.869, 3 W at 3.168", "bader_charge_e": -0.03}, "neighbours_ang": "2 W at 2.678, 1 W at 2.685, 3 W at 2.705, 1 W at 2.732, 1 W at 2.881, 1 W at 3.127, 2 W at 3.151", "move_off_the_site_ang": 0.04, "bader_charge_e": 0.77, "segregation_on_the_coarser_mesh_eV": 0.048}}, {"height_ang": -2.04, "segregation_energy_eV": {"r2SCAN": 0.107, "PBEsol": 0.126, "RPBE": 0.112, "r2SCAN in VASP": 0.105}, "r2SCAN": {"without_the_guest": {"neighbours_ang": "1 W at 2.736, 4 W at 2.743, 2 W at 2.747, 1 W at 2.869, 1 W at 3.162, 4 W at 3.169", "bader_charge_e": 0.03}, "neighbours_ang": "1 W at 2.706, 1 W at 2.720, 4 W at 2.726, 1 W at 2.733, 1 W at 2.858, 1 W at 3.139, 4 W at 3.155", "move_off_the_site_ang": 0.02, "bader_charge_e": 0.86, "segregation_on_the_coarser_mesh_eV": 0.099}}, {"height_ang": -3.34, "segregation_energy_eV": {"r2SCAN": 0.083}, "r2SCAN": {"without_the_guest": {"neighbours_ang": "1 W at 2.732, 2 W at 2.738, 5 W at 2.745, 1 W at 3.158, 2 W at 3.163, 3 W at 3.170", "bader_charge_e": 0.01}, "neighbours_ang": "1 W at 2.704, 2 W at 2.719, 3 W at 2.727, 2 W at 2.733, 1 W at 3.140, 2 W at 3.150, 1 W at 3.156, 2 W at 3.165", "move_off_the_site_ang": 0.01, "bader_charge_e": 0.86, "segregation_on_the_coarser_mesh_eV": 0.075}}, {"height_ang": -9.8, "segregation_energy_eV": {"r2SCAN": 0.0}, "r2SCAN": {"without_the_guest": {"neighbours_ang": "8 W at 2.744, 6 W at 3.169", "bader_charge_e": 0.0}, "neighbours_ang": "4 W at 2.726, 4 W at 2.729, 6 W at 3.158", "move_off_the_site_ang": 0.0, "bader_charge_e": 0.87, "segregation_on_the_coarser_mesh_eV": -0.003}}, {"height_ang": -11.09, "role": "the reference", "stands_at_eV": 0.0, "r2SCAN": {"without_the_guest": {"neighbours_ang": "8 W at 2.744, 6 W at 3.169", "bader_charge_e": 0.0}, "neighbours_ang": "4 W at 2.726, 4 W at 2.729, 6 W at 3.158", "move_off_the_site_ang": 0.0, "bader_charge_e": 0.86}}], "relaxation_volume_at_the_reference_from_the_cell's_pressure_r2SCAN_ang3": -2.5, "clean_fault_r2SCAN": {"energy_mJ_per_m2": 2019, "expansion_along_the_normal_ang": 0.19, "volume_for_each_site_ang3": 16.05}, "perfect_crystal_r2SCAN": {"space_group": "Im-3m (229)", "unstrained_cell_to_which_the_indices_refer": {"a_ang": 3.169, "b_ang": 3.169, "c_ang": 3.169, "alpha": 90.0, "beta": 90.0, "gamma": 90.0}, "bulk_modulus_at_fixed_shape_and_sites_GPa": 319}, "structures_r2SCAN": {"about": "The atoms are those nearest the guest, in Å from it, with z along the fault's normal.", "cell_ang": [[0.0, -8.963, 0.0], [8.233, 4.482, 0.0], [0.65, -2.241, 22.181]], "at_a_height_of_-0.75_ang": ["V 0.000 0.000 0.000", "W -0.248 2.197 1.510", "W -0.247 -2.198 1.510", "W -2.684 0.001 0.035", "W 0.926 0.000 -2.538", "W -0.891 2.230 -1.247", "W -0.891 -2.230 -1.247", "W 2.732 0.000 0.031", "W 0.667 -0.001 2.802", "W -1.807 0.000 -2.552", "W 1.841 2.235 -1.245", "W 1.840 -2.235 -1.245", "W -2.081 0.000 2.833", "W 2.495 2.243 1.540", "W 2.497 -2.243 1.539", "W -2.989 2.232 1.536", "W -2.990 -2.233 1.536", "W 3.411 0.000 2.821", "W 0.018 2.242 -3.829", "W 0.018 -2.243 -3.829", "W -3.639 2.241 -1.253", "W -3.639 -2.241 -1.253", "W 3.672 0.000 -2.549", "W 0.030 4.481 0.039", "W -1.160 2.239 4.118", "W -1.160 -2.240 4.118", "W 1.580 2.239 4.121", "W 1.580 -2.239 4.121"], "at_the_reference": ["V 0.000 0.000 0.000", "W 0.908 0.000 -2.568", "W -0.908 0.000 2.568", "W 2.728 0.000 0.000", "W -2.728 0.000 0.000", "W 0.911 -2.230 1.284", "W -0.911 2.230 -1.284", "W 0.911 2.229 1.284", "W -0.911 -2.229 -1.284", "W 1.824 0.000 2.576", "W -1.824 0.000 -2.576", "W 1.824 -2.235 -1.288", "W -1.824 2.235 1.288", "W 1.824 2.234 -1.288", "W -1.824 -2.234 1.288", "W 0.000 -2.240 -3.873", "W 0.000 2.240 3.873", "W 0.000 2.240 -3.873", "W 0.000 -2.240 3.873", "W -3.657 0.000 2.581", "W 3.657 0.000 -2.581", "W 3.658 -2.240 1.291", "W -3.658 2.240 -1.291", "W 3.658 2.240 1.291", "W -3.658 -2.240 -1.291", "W 0.000 4.482 0.000"]}, "run_times": ["r²SCAN relaxation of the perfect crystal, in our DFT code (1 atoms): 11 s on 8 vCPUs (AMD EPYC).", "r²SCAN single points of the perfect crystal, in our DFT code (17 atoms): 306 s on 8 vCPUs (AMD EPYC).", "r²SCAN relaxations and single points along a slip, in our DFT code, 2 runs (17 atoms): 165 to 1,400 s each on 16 vCPUs (AMD EPYC).", "a search of a guest's sites and forms on the learned potential PET-MAD (102 atoms): 29 s on 16 vCPUs (Intel Xeon).", "r²SCAN runs of the wide cell without a guest, in our DFT code, 2 runs (102 atoms): 301 to 457 s each on 16 vCPUs (AMD EPYC, Intel Xeon).", "r²SCAN relaxation and single point of a guest at one site, in our DFT code (102 atoms): 53 s on one H100.", "r²SCAN relaxation and single point of a guest at one site, in our DFT code, 5 runs (102 atoms): 1,301 to 3,384 s each on 16 vCPUs (AMD EPYC 9755, Intel Xeon, Intel Xeon 6975P-C).", "PBEsol search for the perfect crystal's volume, in our DFT code (1 atoms): 5 s on 8 vCPUs (AMD EPYC).", "PBEsol single points on r²SCAN's structures, in our DFT code, 3 runs (102 atoms): 755 to 1,608 s each on 16 vCPUs (AMD EPYC, Intel Xeon, Intel Xeon 6975P-C).", "RPBE search for the perfect crystal's volume, in our DFT code (1 atoms): 5 s on 8 vCPUs (AMD EPYC).", "RPBE single points on r²SCAN's structures, in our DFT code, 3 runs (102 atoms): 623 to 1,548 s each on 16 vCPUs (AMD EPYC 9755, Intel Xeon, Intel Xeon 6975P-C)."]}